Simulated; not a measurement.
{"material": "R-3 Ba₂BiSbO₆(11-20) on I-42d CuAlTe₂(110)", "family": "junctions of semiconductors and insulators", "design": {"substrate": "CuAlTe2", "film": "Ba2BiSbO6", "fit": 1}, "method": "One abrupt interface between two stoichiometric slabs in vacuum, at 0 K, with the film strained to the substrate. Indices are on the axes of each space group's standard setting. Each crystal was relaxed beforehand in r²SCAN+rVV10 in VASP. The learned potential PET-MAD ranked its faces and endings, and with D3 chose the arrangement, and but for magnetic metals and some other magnets set the film's thinning and inner displacements and each slab's far face, which DFT holds as they are. r²SCAN+rVV10 in our DFT code (PAW, 480 eV, dipole correction) relaxed up to 6 Å on each side of the interface, and the same atoms of each slab alone, for up to three pairs of endings. The values are those of the pair with the highest work of separation less the cost of its two cuts, which is the potential's less what the bare slabs gain in DFT. Band edges are those of the unstrained bulk crystals in HSE06, plus any spin–orbit shift, lined up by the atoms' potentials in each slab's middle, and followed to the interface along any field there. The spin–orbit shifts of Ba₂BiSbO₆ are HSE06's own, on that build. They're how far the whole zone's edges move, against the mean potential, when the coupling is turned on. The spin–orbit shifts of CuAlTe₂ are from r²SCAN in VASP.", "check_against_measurements": {"summary": "The valence offsets were compared with published measurements on 103 pairs, whatever face was measured, and the conduction offsets on 40, many of them derived from measured gaps. They were 0.91 and 0.93 eV off (root mean square). Half of the valence offsets were within 0.38 eV, but 19 missed by over 1 eV, and the worst by 3.9 eV. Sorted afterwards, those with a face that is said to be made neutral by a partly filled plane, or with a warning of a field, did no better than predicting no change, and those with a gap of over 6 eV were about 1.2 eV off. The work and the dipole are unchecked. About a fifth of the library was added after this comparison: most of its magnets, ordered alloys and semimetals, every crystal of over 24 atoms, and those with Pr, Nd or a noble gas.", "properties": {"valence offset": {"bar": "missed, with a mean error in a change of 0.92 eV, against a bar of 0.35 and 1.76 for predicting no change", "least_change_taken_as_resolved": "0.95 eV"}, "conduction offset": {"bar": "missed, with a mean error in a change of 0.70 eV, against a bar of 0.35 and 1.42 for predicting no change", "least_change_taken_as_resolved": "0.95 eV"}}}, "known_limit": "Our DFT code often warns that a k-mesh, which is shifted off Γ, lacks the crystal's symmetry. For 107 bulk crystals with that warning, the HSE06 gaps were within 0.1 eV of VASP's. Its effect on the slabs is untested.", "warnings": ["Nothing tests how far the two crystals would react in time, or whether this interface could be grown. Other faces, endings or oxygen contents can give very different values."], "caution": "Some of these results are doubtful; see the notes after them.", "substrate": {"formula": "CuAlTe2", "space_group": "I-42d", "lattice_lengths_A": [6.017, 6.017, 11.96], "face": "(110)", "cells_in_the_ending": 1, "outer_planes_before_relaxing": "CuAlTe₂, CuAlTe₂ at 2.2 Å", "on_the_relaxed_bare_face": "each element's outermost atom lies at a depth of 0.0 Å for Te, 1.0 Å for Cu and 1.1 Å for Al", "hse06_gap_eV": 2.11, "r2scan_rvv10_gap_without_spin_orbit_coupling_eV": 1.69, "spin_orbit_coupling_included": true, "bare_ionisation_energy_eV": 5.32, "bare_electron_affinity_eV": 3.21}, "film": {"formula": "Ba2BiSbO6", "space_group": "R-3", "lattice_lengths_A": [6.066, 6.066, 14.669], "face": "(11-20)", "cells_in_the_ending": 1, "outer_planes_before_relaxing": "O₂, Ba₂BiSbO at 1.4 Å, O at 1.8 Å, O₃ at 2.9 Å (the cut goes through a plane of O₄, and leaves it partly filled, with O₂)", "on_the_relaxed_bare_face": "each element's outermost atom lies at a depth of 0.0 Å for O, 0.9 Å for Bi, 1.0 Å for Ba and 1.3 Å for Sb", "note": "The lattice lengths are the unstrained crystal's, and the bare levels the strained film's.", "hse06_gap_eV": 2.59, "r2scan_rvv10_gap_without_spin_orbit_coupling_eV": 2.34, "spin_orbit_coupling_included": true, "bare_ionisation_energy_eV": 5.64, "bare_electron_affinity_eV": 3.05}, "fit": "2 cells of Ba₂BiSbO₆(11-20) on 2 of CuAlTe₂(110), with [2-201] along [1-10], in 101.8 Å² and 192 atoms; the film is strained by +0.1% and −1.1% in the plane and +0.5% along its normal", "values": {"valence_offset_eV": -0.58, "conduction_offset_eV": -0.09, "work_of_separation_J_per_m2": 1.02, "shortest_distance_across_A": 1.72, "interface_dipole_eV": -0.25, "alignment": "between types I and II, as the two conduction edges are nearly level"}, "standard_errors": {"work_of_separation_J_per_m2": 0.02, "valence_offset_eV": 0.03, "conduction_offset_eV": 0.03, "interface_dipole_eV": 0.03}, "definitions": {"valence_offset_eV": "The film's valence edge less the substrate's.", "conduction_offset_eV": "The film's conduction edge less the substrate's.", "work_of_separation_J_per_m2": "The energy to part the interface into two relaxed slabs, with the film still strained.", "shortest_distance_across_A": "The shortest distance between an atom of the substrate and one of the film.", "interface_dipole_eV": "How far joining raises the film's levels against the substrate's, from where a common vacuum level puts them.", "standard_errors": "Rough allowances for tied endings, a field in a slab, charge in r²SCAN's bands or a semimetal's gap on the k-mesh. They aren't statistical, and leave out the method's own error."}, "search": ["the learned potential PET-MAD, with D3's dispersion, relaxed 64 placings of 2 pairs of endings, and has a work of separation of 1.10 J/m² for this one", "CuAlTe₂ ends, before relaxing and in one cell of its face, in CuAlTe₂, CuAlTe₂ at 2.2 Å", "Ba₂BiSbO₆ ends, before relaxing and in one cell of its face, in O₂, Ba₂BiSbO at 1.4 Å, O at 1.8 Å, O₃ at 2.9 Å (the cut goes through a plane of O₄, and leaves it partly filled, with O₂)"], "other_endings": ["in the same DFT with Ba₂BiSbO₆ ending in O₂, Ba₂BiSbO at 1.7 Å, O at 2.1 Å (the cut goes through a plane of O₃, and leaves it partly filled, with O₂), which ranks 0.02 J/m² behind: valence offset −0.63 eV, conduction offset −0.15 eV, dipole −0.20 eV and work of separation 1.06 J/m², with a bare ionisation energy of 5.75 eV for Ba₂BiSbO₆ and O–Al nearest across (its joined cell's furthest atom, of O, moved 3.17 Å; less sure, for next to no gap in the joined cell and a rearranged joined cell)", "another pair of endings ties with the first, in this ranking or in the potential's alone, so its values could have come first"], "bonding": "shortest distance across 1.72 Å (O–Al, the film's atom first); contacts within 1.17 times their covalent radii and 0.7 Å of both atoms' shortest: O–Al 2.0 per nm² at 1.72 Å, O–Cu 2.0 per nm² at 1.91–1.92 Å, Ba–Te 3.9 per nm² at 3.47–3.62 Å", "structure": {"cell_A": [[4.933, 6.934, 0.0], [-9.745, 6.934, 0.0], [0.0, 0.0, 50.4]], "symbols": "Te Cu Al Te Te Cu Al Te Te Cu Al Te Te Cu Al Te Te Cu Al Te Te Cu Al Te Te Cu Al Te Te Cu Al Te Te Cu Al Te Te Cu Al Te Te Cu Al Te Te Cu Al Te Te Cu Al Te Te Cu Al Te Te Cu Al Te Te Cu Al Te Te Cu Al Te Te Cu Al Te O O O Ba Ba Bi Sb O O O O O O Ba Ba Bi Sb O O O O O O Ba Ba Bi Sb O O O O O O Ba Ba Bi Sb O O O O O O Ba Ba Bi Sb O O O O O O Ba Ba Bi Sb O O O O O O Ba Ba Bi Sb O O O O O O Ba Ba Bi Sb O O O O O O Ba Ba Bi Sb O O O O O O Ba Ba Bi Sb O O O O O O Ba Ba Bi Sb O O O O O O Ba Ba Bi Sb O O O", "substrate_atoms": 72, "positions_from_the_learned_potential_A": [[2.34, 6.09, 7.19], [-2.81, 7.24, 7.89], [1.87, 3.65, 7.98], [-0.09, 2.57, 6.85], [-1.19, 6.0, 9.36], [-0.84, 3.4, 9.14], [1.24, 7.01, 9.35], [-5.91, 9.62, 9.38], [0.06, 2.6, 11.44], [-7.25, 10.41, 11.42], [-2.42, 6.9, 11.48], [2.44, 6.05, 11.51], [-6.08, 9.5, 13.56], [1.26, 6.93, 13.6], [-1.2, 3.47, 13.6], [-1.17, 6.1, 13.64], [2.5, 6.1, 15.69], [-2.41, 6.93, 15.73], [-7.28, 10.4, 15.73], [-0.01, 2.57, 15.77], [-1.21, 6.04, 17.82], [-1.2, 3.47, 17.86], [1.26, 6.93, 17.86], [-6.04, 9.56, 17.89], [0.11, 2.6, 19.87], [-7.19, 10.34, 20.09], [-2.46, 6.98, 19.95], [2.51, 5.99, 19.96], [-5.96, 9.4, 22.14], [1.21, 6.89, 21.96], [-1.21, 3.53, 21.93], [-1.25, 6.15, 22.09], [2.03, 5.96, 24.14], [3.8, 7.63, 24.5], [-7.17, 10.39, 24.28], [-0.01, 2.86, 24.09], [-5.0, 6.09, 7.19], [-0.4, 0.31, 7.89], [-0.53, 10.58, 7.98], [-2.5, 9.5, 6.85], [-3.59, 12.93, 9.36], [-3.25, 10.33, 9.14], [-6.09, 7.01, 9.35], [-3.5, 2.68, 9.38], [-2.35, 9.53, 11.44], [-4.85, 3.47, 11.42], [-4.82, 13.83, 11.48], [-4.9, 6.05, 11.51], [1.26, 9.5, 13.56], [-6.08, 6.93, 13.6], [-3.61, 10.4, 13.6], [-8.51, 6.1, 13.64], [-4.84, 6.1, 15.69], [-9.75, 6.93, 15.73], [0.06, 10.4, 15.73], [-2.41, 9.5, 15.77], [-3.62, 12.97, 17.82], [-3.61, 10.4, 17.86], [-6.08, 6.93, 17.86], [-3.63, 2.63, 17.89], [-2.37, 9.61, 19.93], [-4.86, 3.46, 20.02], [-4.76, 13.83, 20.05], [-4.92, 6.04, 20.01], [1.32, 9.45, 22.03], [-6.13, 6.8, 22.17], [-3.54, 10.46, 22.15], [-8.62, 6.14, 22.32], [-4.83, 5.97, 24.17], [-2.41, 6.87, 24.29], [-4.6, 3.38, 24.35], [-2.24, 9.49, 24.16], [-8.15, 5.87, 43.55], [1.11, 4.45, 43.51], [3.6, 5.15, 42.37], [1.28, 6.99, 42.58], [-6.08, 6.95, 42.49], [-9.66, 6.92, 42.67], [2.31, 3.65, 42.27], [1.28, 1.94, 42.22], [-5.91, 9.51, 41.68], [3.18, 8.03, 40.95], [1.52, 4.29, 40.61], [-8.92, 6.35, 40.69], [-6.37, 7.05, 39.68], [0.95, 1.88, 39.43], [3.53, 5.56, 39.44], [-0.2, 5.41, 39.43], [-2.67, 1.98, 39.48], [1.05, 7.36, 39.21], [-1.34, 1.21, 38.19], [-6.66, 9.71, 37.94], [-8.45, 6.35, 37.91], [0.85, 4.45, 37.66], [3.36, 5.29, 36.7], [1.0, 7.15, 36.41], [-6.34, 7.18, 36.39], [-0.26, 0.23, 36.4], [2.21, 3.7, 36.4], [1.05, 2.1, 36.1], [-6.18, 9.87, 35.15], [3.11, 7.98, 34.89], [1.33, 4.61, 34.86], [-3.99, 13.12, 34.61], [-6.41, 7.03, 33.65], [0.97, 1.95, 33.36], [3.44, 5.44, 33.34], [-0.23, 5.43, 33.35], [-2.7, 1.96, 33.35], [1.08, 7.3, 33.05], [-1.34, 1.21, 32.1], [-6.66, 9.71, 31.84], [-8.45, 6.35, 31.81], [0.85, 4.45, 31.56], [3.38, 5.21, 30.48], [0.94, 7.07, 30.26], [-6.34, 7.18, 30.26], [-0.3, 0.25, 30.33], [2.18, 3.65, 30.29], [1.01, 2.05, 30.11], [-6.23, 9.72, 28.98], [3.06, 8.2, 29.03], [1.23, 4.49, 28.77], [-8.99, 6.4, 28.39], [-6.51, 7.2, 27.62], [0.89, 2.01, 27.4], [3.35, 5.44, 27.4], [-5.18, 8.91, 27.12], [-7.66, 5.46, 27.23], [0.92, 7.36, 27.47], [-1.39, 0.99, 26.41], [-6.78, 10.01, 25.91], [-3.28, 2.4, 43.55], [-3.76, 7.92, 43.51], [-1.28, 8.62, 42.37], [-3.59, 10.46, 42.58], [-1.21, 3.48, 42.49], [-4.78, 3.45, 42.67], [-2.57, 7.11, 42.27], [-3.6, 5.41, 42.22], [-1.04, 6.05, 41.68], [-1.69, 11.5, 40.95], [-3.35, 7.75, 40.61], [-4.05, 2.88, 40.69], [-1.49, 3.58, 39.68], [-3.92, 5.34, 39.43], [-1.34, 9.03, 39.44], [-5.08, 8.88, 39.43], [-7.54, 5.45, 39.48], [-3.82, 10.83, 39.21], [-6.21, 4.67, 38.19], [-1.79, 6.25, 37.94], [-3.58, 2.88, 37.91], [-4.02, 7.92, 37.66], [-1.51, 8.76, 36.7], [-3.87, 10.62, 36.41], [-1.46, 3.71, 36.39], [-5.13, 3.7, 36.4], [-2.67, 7.16, 36.4], [-3.82, 5.56, 36.1], [-1.31, 6.41, 35.15], [-1.76, 11.45, 34.89], [-3.55, 8.08, 34.86], [0.88, 9.65, 34.61], [-1.54, 3.56, 33.65], [-3.9, 5.42, 33.36], [-1.43, 8.91, 33.34], [-5.1, 8.9, 33.35], [-7.57, 5.43, 33.35], [-3.79, 10.77, 33.05], [-6.21, 4.67, 32.1], [-1.79, 6.25, 31.84], [-3.58, 2.88, 31.81], [-4.02, 7.92, 31.56], [-1.5, 8.69, 30.47], [-3.92, 10.57, 30.23], [-1.46, 3.72, 30.25], [-5.13, 3.69, 30.36], [-2.7, 7.12, 30.29], [-3.86, 5.52, 30.13], [-1.37, 6.25, 28.98], [-1.66, 11.56, 28.71], [-3.66, 7.97, 28.77], [0.86, 9.83, 28.56], [-1.67, 3.63, 27.5], [-3.91, 5.42, 27.41], [-1.45, 8.88, 27.46], [-0.36, 5.53, 27.02], [-2.77, 1.98, 27.35], [-4.05, 10.77, 27.52], [-3.94, 2.82, 25.84], [-1.92, 6.62, 26.14]], "relaxed_positions_A": [[2.34, 6.09, 7.19], [-2.81, 7.24, 7.89], [1.87, 3.65, 7.98], [-0.09, 2.57, 6.85], [-1.19, 6.0, 9.36], [-0.84, 3.4, 9.14], [1.24, 7.01, 9.35], [-5.91, 9.62, 9.38], [0.06, 2.6, 11.44], [-7.25, 10.41, 11.42], [-2.42, 6.9, 11.48], [2.44, 6.05, 11.51], [-6.08, 9.5, 13.56], [1.26, 6.93, 13.6], [-1.2, 3.47, 13.6], [-1.17, 6.1, 13.64], [2.5, 6.1, 15.69], [-2.41, 6.93, 15.73], [-7.28, 10.4, 15.73], [-0.01, 2.57, 15.77], [-1.21, 6.04, 17.82], [-1.2, 3.47, 17.86], [1.26, 6.93, 17.86], [-6.04, 9.56, 17.89], [0.12, 2.62, 19.87], [-7.19, 10.34, 20.08], [-2.47, 7.01, 19.95], [2.5, 5.98, 19.98], [-5.97, 9.42, 22.16], [1.24, 6.91, 21.96], [-1.21, 3.52, 21.93], [-1.24, 6.17, 22.1], [1.99, 5.97, 24.17], [3.85, 7.58, 24.5], [-7.17, 10.39, 24.31], [-0.02, 2.89, 24.12], [-5.0, 6.09, 7.19], [-0.4, 0.31, 7.89], [-0.53, 10.58, 7.98], [-2.5, 9.5, 6.85], [-3.59, 12.93, 9.36], [-3.25, 10.33, 9.14], [-6.09, 7.01, 9.35], [-3.5, 2.68, 9.38], [-2.35, 9.53, 11.44], [-4.85, 3.47, 11.42], [-4.82, 13.83, 11.48], [-4.9, 6.05, 11.51], [1.26, 9.5, 13.56], [-6.08, 6.93, 13.6], [-3.61, 10.4, 13.6], [-8.51, 6.1, 13.64], [-4.84, 6.1, 15.69], [-9.75, 6.93, 15.73], [0.06, 10.4, 15.73], [-2.41, 9.5, 15.77], [-3.62, 12.97, 17.82], [-3.61, 10.4, 17.86], [-6.08, 6.93, 17.86], [-3.63, 2.63, 17.89], [-2.37, 9.63, 19.93], [-4.87, 3.47, 19.99], [-4.76, 13.85, 20.05], [-4.93, 6.03, 20.02], [1.31, 9.47, 22.02], [-6.11, 6.81, 22.19], [-3.54, 10.46, 22.16], [-8.61, 6.17, 22.35], [-4.78, 5.95, 24.14], [-2.36, 6.83, 24.31], [-4.58, 3.34, 24.37], [-2.22, 9.49, 24.18], [-8.13, 5.86, 43.56], [1.13, 4.44, 43.52], [3.62, 5.14, 42.38], [1.3, 6.98, 42.59], [-6.06, 6.94, 42.5], [-9.64, 6.91, 42.68], [2.32, 3.64, 42.28], [1.3, 1.93, 42.23], [-5.89, 9.5, 41.69], [3.2, 8.02, 40.96], [1.54, 4.28, 40.62], [-8.9, 6.34, 40.7], [-6.35, 7.04, 39.69], [0.97, 1.87, 39.44], [3.55, 5.55, 39.45], [-0.19, 5.4, 39.44], [-2.65, 1.97, 39.49], [1.07, 7.35, 39.22], [-1.32, 1.2, 38.2], [-6.64, 9.7, 37.95], [-8.43, 6.34, 37.92], [0.87, 4.44, 37.67], [3.38, 5.28, 36.71], [1.02, 7.14, 36.42], [-6.32, 7.17, 36.4], [-0.24, 0.22, 36.41], [2.22, 3.69, 36.41], [1.07, 2.09, 36.11], [-6.17, 9.86, 35.16], [3.13, 7.97, 34.9], [1.34, 4.6, 34.87], [-3.97, 13.11, 34.62], [-6.39, 7.02, 33.66], [0.99, 1.94, 33.37], [3.46, 5.43, 33.35], [-0.21, 5.42, 33.36], [-2.68, 1.95, 33.36], [1.1, 7.29, 33.06], [-1.32, 1.2, 32.11], [-6.64, 9.7, 31.85], [-8.43, 6.34, 31.82], [0.87, 4.44, 31.57], [3.39, 5.19, 30.46], [0.97, 7.06, 30.27], [-6.32, 7.17, 30.26], [-0.27, 0.22, 30.36], [2.19, 3.63, 30.3], [1.04, 2.03, 30.14], [-6.24, 9.71, 28.96], [3.14, 8.15, 28.97], [1.22, 4.46, 28.79], [-8.96, 6.38, 28.43], [-6.5, 7.2, 27.62], [0.91, 1.99, 27.44], [3.37, 5.42, 27.47], [-5.17, 8.9, 27.13], [-7.64, 5.46, 27.25], [0.94, 7.33, 27.48], [-1.39, 0.96, 26.35], [-6.77, 10.01, 25.94], [-3.26, 2.39, 43.56], [-3.74, 7.91, 43.52], [-1.26, 8.61, 42.38], [-3.57, 10.45, 42.59], [-1.19, 3.47, 42.5], [-4.76, 3.44, 42.68], [-2.55, 7.1, 42.28], [-3.58, 5.4, 42.23], [-1.02, 6.04, 41.69], [-1.67, 11.49, 40.96], [-3.33, 7.74, 40.62], [-4.03, 2.87, 40.7], [-1.48, 3.57, 39.69], [-3.9, 5.33, 39.44], [-1.32, 9.02, 39.45], [-5.06, 8.87, 39.44], [-7.53, 5.44, 39.49], [-3.81, 10.82, 39.22], [-6.2, 4.66, 38.2], [-1.77, 6.24, 37.95], [-3.56, 2.87, 37.92], [-4.0, 7.91, 37.67], [-1.49, 8.75, 36.71], [-3.85, 10.61, 36.42], [-1.45, 3.7, 36.4], [-5.12, 3.69, 36.41], [-2.65, 7.15, 36.41], [-3.8, 5.56, 36.11], [-1.29, 6.4, 35.16], [-1.74, 11.44, 34.9], [-3.53, 8.07, 34.87], [0.9, 9.64, 34.62], [-1.52, 3.55, 33.66], [-3.88, 5.41, 33.37], [-1.41, 8.9, 33.35], [-5.09, 8.89, 33.36], [-7.55, 5.42, 33.36], [-3.77, 10.76, 33.06], [-6.2, 4.66, 32.11], [-1.77, 6.24, 31.85], [-3.56, 2.87, 31.82], [-4.0, 7.91, 31.57], [-1.48, 8.66, 30.45], [-3.9, 10.55, 30.24], [-1.44, 3.7, 30.26], [-5.11, 3.68, 30.38], [-2.69, 7.1, 30.31], [-3.83, 5.49, 30.15], [-1.36, 6.22, 28.97], [-1.6, 11.54, 28.67], [-3.66, 7.93, 28.79], [0.91, 9.79, 28.6], [-1.65, 3.59, 27.49], [-3.9, 5.39, 27.45], [-1.43, 8.87, 27.5], [-0.36, 5.51, 27.06], [-2.76, 1.96, 27.35], [-4.03, 10.76, 27.55], [-3.93, 2.8, 25.87], [-1.92, 6.61, 26.17]], "largest_force_eV_per_A": 0.064}, "notes_on_the_results": {"warnings": ["Ba₂BiSbO₆'s bare levels, and so the dipole, are those of its partly filled plane, and may be far from a real surface's. So may the line-up, where the crystals hardly bond.", "The joined cell has next to no gap in r²SCAN, so the offsets depend on how the states there are filled.", "The joined cell has rearranged, moving an atom of Cu in CuAlTe₂ by 1.3 Å and an atom of O in Ba₂BiSbO₆ by 2.9 Å, and another search could end elsewhere.", "The comparison with measurements had no search of the whole zone, and took every spin–orbit shift from r²SCAN, so it doesn't test how the edges of Ba₂BiSbO₆ are found here."]}, "run_times": ["structure search with the learned potential PET-MAD and D3 (192 atoms): 724 s on 16 vCPUs (AMD EPYC).", "r²SCAN+rVV10 potentials and edges of a bulk crystal in our DFT code, 2 runs (8 to 10 atoms): 5 to 8 s each on 16 vCPUs (AMD EPYC).", "HSE06 band edges of a bulk crystal in our DFT code, 2 runs (8 to 10 atoms): 11 to 17 s each on 16 vCPUs (AMD EPYC, Intel Xeon).", "r²SCAN+rVV10 relaxation of a slab in our DFT code, 5 runs (72 to 192 atoms): 64 to 1,052 s each on 16 vCPUs (AMD EPYC, Intel Xeon).", "r²SCAN+rVV10 single point of a slab in our DFT code, 5 runs (72 to 192 atoms): 56 to 514 s each on 16 vCPUs (AMD EPYC, Intel Xeon).", "HSE06 band edges of CuAlTe₂, at listed points and over the zone, in our DFT code (8 atoms): 19 s on 16 vCPUs (AMD EPYC).", "HSE06 band edges of Ba₂BiSbO₆, at listed points and over the zone, in our DFT code (10 atoms): 13 s on 16 vCPUs (AMD EPYC).", "HSE06 band edges of Ba₂BiSbO₆ over the zone, without and with spin–orbit coupling, each started from r²SCAN, in our DFT code (10 atoms): 150 s on 16 vCPUs (Intel Xeon)."]}